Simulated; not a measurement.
{"series": "Substitutional Ru at the ⟨100⟩ edge dislocation in bcc elements", "what_changes": "the host", "about": "These values are gathered from the members' own records, and the series may have further members that aren't given here. A pair of members is compared in the methods that have both. The methods disagree on it if two put it in opposite orders, each by more than any stated margin, and it's otherwise too close to tell if one is within that margin. Signs are counted likewise. A percentage is null where the mean size is within the margin. Agreement between methods doesn't show that they're right.", "quantities": [{"quantity": "the binding energy at the best place found, in eV (positive for attraction)", "methods_and_checks": ["Plane-wave PAW DFT, on periodic arrays of dislocations 1 to 4 nm apart. PBEsol relaxed the structures, or RPBE those of Fe, Co and Ni, and the other methods are single points. This kind of calculation narrowly missed its check against measurements. r²SCAN gave 9 of 13 bindings within a factor of 1.5 (median error 18%), while H in Al, N in Fe, O in Ta and Ag in Al were 36 to 70% too weak. Differences between like cases had 13 of 16 signs right, but a median error of 53%, where 50% was allowed. That covers only the hosts Al, Fe, Ni, Cu, Ag, Ta and W."], "members": [{"member": "Mo", "PBEsol": 1.19, "r²SCAN": 1.25, "RPBE": 1.13}, {"member": "Ta", "PBEsol": 0.7, "r²SCAN": 0.73, "RPBE": 0.72}, {"member": "W", "PBEsol": 1.61, "r²SCAN": 1.69, "RPBE": 1.54}], "agreement": {"margin": 0.03, "all methods": {"on_each_member's_sign": {"agree": 3, "disagree": 0}, "on_each_pair's_order": {"agree": 3, "disagree": 0}}, "r²SCAN against PBEsol": {"on_each_member's_sign": {"agree": 3, "disagree": 0}, "on_each_pair's_order": {"agree": 3, "disagree": 0}, "mean_difference": 0.0567, "mean_absolute_difference_as_percent_of_the_mean_size": 4.9, "mean_absolute_difference_in_changes_between_members_as_percent_of_their_mean_size": 5.5}, "RPBE against PBEsol": {"on_each_member's_sign": {"agree": 3, "disagree": 0}, "on_each_pair's_order": {"agree": 3, "disagree": 0}, "mean_difference": -0.0367, "mean_absolute_difference_as_percent_of_the_mean_size": 4.3, "mean_absolute_difference_in_changes_between_members_as_percent_of_their_mean_size": 9.9}}}]}